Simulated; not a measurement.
{"series": "Cu clusters on Ru(0001)", "what_changes": "the number of atoms", "about": "These values are gathered from the members' own records, and the series may have further members that aren't given here. A pair of members is compared in the methods that have both. The methods disagree on it if two put it in opposite orders, each by more than any stated margin, and it's otherwise too close to tell if one is within that margin. Signs are counted likewise. A percentage is null where the mean size is within the margin. Agreement between methods doesn't show that they're right.", "quantities": [{"quantity": "binding of the last atom, against a lone adatom, in eV", "methods_and_checks": ["Slab DFT in our DFT code, on the lowest flat and heaped clusters that a search with learned potentials and DFT found. Each semilocal method relaxed those, and any hybrid's or VASP's values are single points. A positive binding is a gain. One that breaks or much stretches a bond of the slab counts as reacted, and is used only where no other was found, or where most clusters react. A cluster is heaped if an atom sits on top of others, or stands over 1.2 Å above one and clearly further from the slab, so an upright one counts. Any other is called flat, and can be tilted, puckered or even three-dimensional. Either may be a saddle. This method missed our own marks against measurements. In r²SCAN+rVV10, dimers' binding on metals had a median error of 47% (0.09 eV; always guessing the measured median gives 34%), too strong in 6 of 14, with the right sign in 10 of 11 changes over 0.1 eV. Lone atoms' binding, nearly all on metals, had a median error of 26% (0.53 eV; always guessing the measured median gives 15%), too strong in 21 of 26, with the right sign in 48 of 62 changes over 0.1 eV. Whether the flat cluster of six is the lower gave the observed wetting in 50 of 59 pairs, and wrongly said 'wets' in 9 and 'does not wet' in 0, while guessing that metals alone are wetted gets 50. No nitride, silica or passivated face was among these. The search can miss a form's lowest cluster, and the slab, its mesh or a sheet's cell can be too small. A search of twice the effort from another seed, on 25 random pairs whose surface mostly stays intact, ended over 0.1 eV lower for 8 of 129 structures and as much higher for 1 (by at most 1.2 eV, or 11% of that one's binding against free atoms). It found 6 forms that the first hadn't, and missed 3. With a denser mesh (and a metal one layer thicker) or a wider sheet, the binding per atom of 12 clusters of four against free atoms moved by at most 0.09 eV (2%). Heaped less flat moved by at most 0.11 eV (10% of its mean size), but for one case whose new search missed the lowest heap, by 2.0 eV."], "members": [{"member": "2 atoms", "note": "Its own record lists doubts.", "r²SCAN+rVV10": 0.21, "RPBE": 0.14, "PBEsol": 0.2}, {"member": "3 atoms", "note": "Its own record lists doubts.", "r²SCAN+rVV10": 0.44, "RPBE": 0.28, "PBEsol": 0.42}, {"member": "4 atoms", "note": "Its own record lists doubts.", "r²SCAN+rVV10": 0.36, "RPBE": 0.23, "PBEsol": 0.36}, {"member": "5 atoms", "note": "Its own record lists doubts.", "r²SCAN+rVV10": 0.48, "RPBE": 0.32, "PBEsol": 0.46}, {"member": "6 atoms", "note": "Its own record lists doubts.", "r²SCAN+rVV10": 0.49, "RPBE": 0.34, "PBEsol": 0.47}], "agreement": {"margin": 0.05, "all methods": {"on_each_member's_sign": {"agree": 5, "disagree": 0}, "on_each_pair's_order": {"agree": 6, "disagree": 0, "too_close_to_tell": 4}}, "RPBE against r²SCAN+rVV10": {"on_each_member's_sign": {"agree": 5, "disagree": 0}, "on_each_pair's_order": {"agree": 6, "disagree": 0, "too_close_to_tell": 4}, "mean_difference": -0.134, "mean_absolute_difference_as_percent_of_the_mean_size": 33.8, "mean_absolute_difference_in_changes_between_members_as_percent_of_their_mean_size": 30.9}, "PBEsol against r²SCAN+rVV10": {"on_each_member's_sign": {"agree": 5, "disagree": 0}, "on_each_pair's_order": {"agree": 7, "disagree": 0, "too_close_to_tell": 3}, "mean_difference": -0.014, "mean_absolute_difference_as_percent_of_the_mean_size": 3.5, "mean_absolute_difference_in_changes_between_members_as_percent_of_their_mean_size": 7.4}}}, {"quantity": "energy per atom over the bulk metal, in eV", "methods_and_checks": ["Slab DFT in our DFT code, on the lowest flat and heaped clusters that a search with learned potentials and DFT found. Each semilocal method relaxed those, and any hybrid's or VASP's values are single points. A positive binding is a gain. One that breaks or much stretches a bond of the slab counts as reacted, and is used only where no other was found, or where most clusters react. A cluster is heaped if an atom sits on top of others, or stands over 1.2 Å above one and clearly further from the slab, so an upright one counts. Any other is called flat, and can be tilted, puckered or even three-dimensional. Either may be a saddle. This method missed our own marks against measurements. In r²SCAN+rVV10, dimers' binding on metals had a median error of 47% (0.09 eV; always guessing the measured median gives 34%), too strong in 6 of 14, with the right sign in 10 of 11 changes over 0.1 eV. Lone atoms' binding, nearly all on metals, had a median error of 26% (0.53 eV; always guessing the measured median gives 15%), too strong in 21 of 26, with the right sign in 48 of 62 changes over 0.1 eV. Whether the flat cluster of six is the lower gave the observed wetting in 50 of 59 pairs, and wrongly said 'wets' in 9 and 'does not wet' in 0, while guessing that metals alone are wetted gets 50. No nitride, silica or passivated face was among these. The search can miss a form's lowest cluster, and the slab, its mesh or a sheet's cell can be too small. A search of twice the effort from another seed, on 25 random pairs whose surface mostly stays intact, ended over 0.1 eV lower for 8 of 129 structures and as much higher for 1 (by at most 1.2 eV, or 11% of that one's binding against free atoms). It found 6 forms that the first hadn't, and missed 3. With a denser mesh (and a metal one layer thicker) or a wider sheet, the binding per atom of 12 clusters of four against free atoms moved by at most 0.09 eV (2%). Heaped less flat moved by at most 0.11 eV (10% of its mean size), but for one case whose new search missed the lowest heap, by 2.0 eV."], "members": [{"member": "2 atoms", "note": "Its own record lists doubts.", "r²SCAN+rVV10": 0.39, "RPBE": 0.18, "PBEsol": 0.35}, {"member": "3 atoms", "note": "Its own record lists doubts.", "r²SCAN+rVV10": 0.28, "RPBE": 0.11, "PBEsol": 0.25}, {"member": "4 atoms", "note": "Its own record lists doubts.", "r²SCAN+rVV10": 0.24, "RPBE": 0.09, "PBEsol": 0.21}, {"member": "5 atoms", "note": "Its own record lists doubts.", "r²SCAN+rVV10": 0.2, "RPBE": 0.05, "PBEsol": 0.17}, {"member": "6 atoms", "note": "Its own record lists doubts.", "r²SCAN+rVV10": 0.16, "RPBE": 0.03, "PBEsol": 0.13}], "agreement": {"margin": 0.04, "all methods": {"on_each_member's_sign": {"agree": 4, "disagree": 0, "too_close_to_tell": 1}, "on_each_pair's_order": {"agree": 7, "disagree": 0, "too_close_to_tell": 3}}, "RPBE against r²SCAN+rVV10": {"on_each_member's_sign": {"agree": 4, "disagree": 0, "too_close_to_tell": 1}, "on_each_pair's_order": {"agree": 7, "disagree": 0, "too_close_to_tell": 3}, "mean_difference": -0.162, "mean_absolute_difference_as_percent_of_the_mean_size": 63.8, "mean_absolute_difference_in_changes_between_members_as_percent_of_their_mean_size": 33.3}, "PBEsol against r²SCAN+rVV10": {"on_each_member's_sign": {"agree": 5, "disagree": 0}, "on_each_pair's_order": {"agree": 7, "disagree": 0, "too_close_to_tell": 3}, "mean_difference": -0.032, "mean_absolute_difference_as_percent_of_the_mean_size": 12.6, "mean_absolute_difference_in_changes_between_members_as_percent_of_their_mean_size": 3.7}}}, {"quantity": "heaped less flat, for the whole cluster (positive if flat is lower), in eV", "methods_and_checks": ["Slab DFT in our DFT code, on the lowest flat and heaped clusters that a search with learned potentials and DFT found. Each semilocal method relaxed those, and any hybrid's or VASP's values are single points. A positive binding is a gain. One that breaks or much stretches a bond of the slab counts as reacted, and is used only where no other was found, or where most clusters react. A cluster is heaped if an atom sits on top of others, or stands over 1.2 Å above one and clearly further from the slab, so an upright one counts. Any other is called flat, and can be tilted, puckered or even three-dimensional. Either may be a saddle. This method missed our own marks against measurements. In r²SCAN+rVV10, dimers' binding on metals had a median error of 47% (0.09 eV; always guessing the measured median gives 34%), too strong in 6 of 14, with the right sign in 10 of 11 changes over 0.1 eV. Lone atoms' binding, nearly all on metals, had a median error of 26% (0.53 eV; always guessing the measured median gives 15%), too strong in 21 of 26, with the right sign in 48 of 62 changes over 0.1 eV. Whether the flat cluster of six is the lower gave the observed wetting in 50 of 59 pairs, and wrongly said 'wets' in 9 and 'does not wet' in 0, while guessing that metals alone are wetted gets 50. No nitride, silica or passivated face was among these. The search can miss a form's lowest cluster, and the slab, its mesh or a sheet's cell can be too small. A search of twice the effort from another seed, on 25 random pairs whose surface mostly stays intact, ended over 0.1 eV lower for 8 of 129 structures and as much higher for 1 (by at most 1.2 eV, or 11% of that one's binding against free atoms). It found 6 forms that the first hadn't, and missed 3. With a denser mesh (and a metal one layer thicker) or a wider sheet, the binding per atom of 12 clusters of four against free atoms moved by at most 0.09 eV (2%). Heaped less flat moved by at most 0.11 eV (10% of its mean size), but for one case whose new search missed the lowest heap, by 2.0 eV."], "members": [{"member": "3 atoms", "note": "Its own record lists doubts.", "r²SCAN+rVV10": 1.7, "RPBE": 1.25, "PBEsol": 1.68}, {"member": "4 atoms", "note": "Its own record lists doubts.", "r²SCAN+rVV10": 1.08, "RPBE": 0.78, "PBEsol": 1.06}, {"member": "5 atoms", "note": "Its own record lists doubts.", "r²SCAN+rVV10": 1.05, "RPBE": 0.79, "PBEsol": 1.03}, {"member": "6 atoms", "note": "Its own record lists doubts.", "r²SCAN+rVV10": 1.06, "RPBE": 0.8, "PBEsol": 1.03}], "agreement": {"margin": 0.05, "all methods": {"on_each_member's_sign": {"agree": 4, "disagree": 0}, "on_each_pair's_order": {"agree": 3, "disagree": 0, "too_close_to_tell": 3}}, "RPBE against r²SCAN+rVV10": {"on_each_member's_sign": {"agree": 4, "disagree": 0}, "on_each_pair's_order": {"agree": 3, "disagree": 0, "too_close_to_tell": 3}, "mean_difference": -0.318, "mean_absolute_difference_as_percent_of_the_mean_size": 26.0, "mean_absolute_difference_in_changes_between_members_as_percent_of_their_mean_size": 31.0}, "PBEsol against r²SCAN+rVV10": {"on_each_member's_sign": {"agree": 4, "disagree": 0}, "on_each_pair's_order": {"agree": 3, "disagree": 0, "too_close_to_tell": 3}, "mean_difference": -0.0225, "mean_absolute_difference_as_percent_of_the_mean_size": 1.8, "mean_absolute_difference_in_changes_between_members_as_percent_of_their_mean_size": 1.5}}}]}